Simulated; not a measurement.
{"property": "cleavage with guests", "host": "NiAl", "host_structure": "B2", "plane": "(1 1 0)", "guest": "Ru on Ni sites", "coverage": "2.16 per nm², which is 1 in 4 of the plane's own cells", "series": ["The cleavage of B2 NiAl on (1 1 0), with guests on Ni sites, 1 in 4 cells", "The cleavage of B2 NiAl on (1 1 0), with Ru on Ni sites"], "definition": "The guests lie in an ordered sheet at the cut. The work of separation is the energy to part the crystal at a cut, per unit area, and so is the sum of the two new faces' energies. The rigid one moves the two sides apart with no atom relaxed, and the traction is its slope with the opening. The relaxed work's change for each guest is the guest's energy on the new face less that in the crystal, which is the segregation energy in Rice and Wang's theory of embrittlement. A negative one weakens the crystal. The number of guests is fixed, as in a fast fracture, and every cell is neutral. The relaxed work takes them from their lowest form in the crystal to their lowest on a face, and the rigid one parts the crystal as it has relaxed around them. The rigid values are those of one cut. The cut one layer further along, or one that leaves the guests on the other half, can be weaker. Other defects of the same atoms in the crystal, such as an interstitial guest beside a vacancy, weren't searched, and may be lower. The z axis is the plane's normal, so a slab's upper face is (1 1 0).", "method": "r²SCAN in VASP 6.6.1 (a patched build), on 56 sites that are 14.2 Å thick, in a cell of 7.01 × 7.01 Å at 71°, with about 12.5 Å of vacuum once they're apart. The learned potential PET-MAD ranked the plane's cuts, of which r²SCAN's lowest was taken, and searched the clean faces for a reconstruction in this cell. It then relaxed the guest from the faces' outermost Ni sites, and from each sort of Ni site in the crystal, in 22 relaxations. r²SCAN relaxed the lowest forms, and every value and structure here is DFT's. In the crystal the plane's lattice and the cell's lean were held, and its height relaxed on the coarser mesh, so the traction at no opening isn't quite zero. Moments were tried with the guest in the crystal and on a face. In the guest's relaxations, the host's own atoms were given moments only on a face whose clean form has some. Proposed forms in which a layer peels off were left out, since in a metastable crystal they begin another phase. So were clean faces on which the search's heat or hard shakes had put an atom on another element's site, or sunk one metal below another, which takes diffusion. The slab's middle, with 8 of its atoms, was held as in the crystal. The rest was relaxed on 15 k-points, and the energy is on 36 k-points, with Methfessel–Paxton smearing of 0.2 eV and, where its faces differ, a dipole correction. A relaxation had that only if the slab has a gap and its two vacuum levels differ by over 1 eV. The closed cell has the same points in the plane, and its cut was opened by lengthening its third vector, with fewer points along that as it opens, which can move the curve's tail by up to 3% of the work. All values are from plane waves to 600 eV and the PAW datasets Ni_sv_GW, Al and Ru_sv_GW. Stresses were corrected for the basis's Pulay stress. Moments, parallel on each face, were tried on any d elements among the atoms that lose bonds. A magnetic state is given if it's over 4 meV lower, so where moments are just setting in, a traction can be too high by a few per cent of the peak. PBEsol, RPBE and r²SCAN+rVV10 repeated the key energies, and the traction at r²SCAN's peak, as single points on its structures, strained to their own lattices, but for r²SCAN+rVV10, which is on r²SCAN's. The other functionals had the starting moments of r²SCAN's magnetic states, and tried no others. Bader's charges are from critic2. Neighbours are listed out to 3.02 Å, or to 1.22 times the nearest one's distance if that is more, and gaps are those on the k-mesh. There is no spin–orbit coupling, zero-point motion or temperature.", "known_errors": "Values of this sort haven't been checked against measurements. In a few tests, a finer k-mesh, a thicker slab or single points in a second code, our DFT code, moved a guest's change in the relaxed work by about 0.01 eV, or under 1% of its cell's work. A harder search of 9 random cases moved none by over 0.01 eV. Those forms are included, but a face, or a guest on a site, may have a lower one too. The changes in the rigid work and the traction depend far more on the guest's form, and on how it lies to the cut: with N in AlN, two equally low forms give the first as 0.0 and −1.0 eV. ", "change_in_the_relaxed_work_eV_per_guest": {"r2SCAN": 0.18, "PBEsol": 0.2, "RPBE": 0.17, "r2SCAN+rVV10": 0.22}, "agreement_on_that_change": "The methods agree on the sign. They span 0.05 eV, or 26% of their mean size.", "change_in_the_relaxed_work_percent": {"r2SCAN": 1.8, "PBEsol": 1.9, "RPBE": 1.9, "r2SCAN+rVV10": 1.9}, "change_in_the_rigid_work_eV_per_guest": {"r2SCAN": 0.19, "PBEsol": 0.23, "RPBE": 0.21, "r2SCAN+rVV10": 0.22}, "change_in_the_peak_traction_percent": {"r2SCAN": 2.3, "PBEsol": 1.9, "RPBE": 2.9, "r2SCAN+rVV10": 2.5}, "agreement_on_the_traction's_change": "The methods agree on the sign. They span 1 percentage points, or 42% of their mean size.", "relaxed_work_of_separation_J_per_m2": {"with_guests": {"r2SCAN": 3.62, "PBEsol": 3.69, "RPBE": 2.93, "r2SCAN+rVV10": 4.11}, "clean": {"r2SCAN": 3.55, "PBEsol": 3.62, "RPBE": 2.88, "r2SCAN+rVV10": 4.03}}, "peak_traction_GPa": {"with_guests": {"r2SCAN": 28.6, "PBEsol": 27.5, "RPBE": 23.5, "r2SCAN+rVV10": 29.8}, "clean": {"r2SCAN": 28.0, "PBEsol": 27.0, "RPBE": 22.9, "r2SCAN+rVV10": 29.0}}, "cut": {"bonds_broken_in_the_cell": "16 Ni–Al of 2.48 Å, 8 Ni–Ni of 2.86 Å, 8 Al–Al of 2.86 Å", "outermost_atoms": "4 Ni + 4 Al on both faces", "gap_between_its_atomic_planes_ang": 2.02}, "perfect_crystal_r2SCAN": {"space_group": "Pm-3m (221)", "conventional_cell_to_which_the_indices_refer": {"a_ang": 2.86}, "atoms": [{"element": "Ni", "neighbours_ang": "8 Al at 2.477, 6 Ni at 2.860", "bader_charge_e": -1.86}, {"element": "Al", "neighbours_ang": "8 Ni at 2.477, 6 Al at 2.860", "bader_charge_e": 1.86}]}, "guest_in_the_crystal_r2SCAN": {"distance_from_the_cut's_middle_ang": 1.02, "neighbours_ang": "8 Al at 2.511, 2 Ni at 2.844, 4 Ni at 2.863", "bader_charge_e": -2.96, "expansion_along_the_normal_ang": 0.03, "starts_on_the_coarser_mesh": [{"start": "one of the search's", "ended": "as the one given"}], "structure": {"cell_ang": [[5.721, -4.045, 0.0], [5.721, 4.045, 0.0], [0.0, -2.023, 14.192]], "atoms_ang": ["Ni 0.000 2.020 1.016", "Al -1.444 0.002 1.043", "Ni 0.000 4.050 3.017", "Al -1.426 2.028 3.049", "Ni 0.000 6.078 5.074", "Al -1.423 4.042 5.063", "Ni 0.000 8.081 7.090", "Al -1.436 6.068 7.089", "Ni 0.000 10.109 9.148", "Al -1.431 8.097 9.115", "Ni 0.000 12.139 11.148", "Al -1.430 10.112 11.151", "Al -1.446 12.108 13.179", "Ni 2.860 2.024 1.031", "Al 1.444 0.002 1.043", "Ni 2.867 4.044 3.049", "Al 1.426 2.028 3.049", "Ni 2.863 6.065 5.073", "Al 1.423 4.042 5.063", "Ni 2.863 8.094 7.091", "Al 1.436 6.068 7.089", "Ni 2.867 10.114 9.115", "Al 1.431 8.097 9.115", "Ni 2.860 12.134 11.134", "Al 1.430 10.112 11.151", "Ni 2.844 14.158 13.178", "Al 1.446 12.108 13.179", "Ni 5.721 2.031 1.020", "Al 4.291 0.001 1.013", "Ni 5.721 4.040 3.068", "Al 4.290 2.017 3.049", "Ni 5.721 6.056 5.077", "Al 4.285 4.045 5.075", "Ni 5.721 8.103 7.087", "Al 4.298 6.071 7.101", "Ni 5.721 10.119 9.096", "Al 4.295 8.085 9.115", "Ni 5.721 12.127 11.144", "Al 4.277 10.112 11.121", "Ni 5.721 14.158 13.178", "Al 4.275 12.163 13.177", "Ni 8.582 2.024 1.031", "Al 7.151 0.001 1.013", "Ni 8.575 4.044 3.049", "Al 7.152 2.017 3.049", "Ni 8.578 6.065 5.073", "Al 7.157 4.045 5.075", "Ni 8.578 8.094 7.091", "Al 7.144 6.071 7.101", "Ni 8.575 10.114 9.115", "Al 7.147 8.085 9.115", "Ni 8.582 12.134 11.134", "Al 7.165 10.112 11.121", "Ni 8.598 14.158 13.178", "Al 7.167 12.163 13.177", "Ru 0.000 14.158 13.178"]}}, "guest_on_a_face_r2SCAN": {"face": "upper", "height_over_the_host's_outermost_atom_ang": -0.11, "neighbours_ang": "2 Al at 2.456, 4 Al at 2.508, 4 Ni at 2.882", "bader_charge_e": -2.56, "work_function_eV": {"upper_face": 4.87, "lower_face": 4.85}, "starts_on_the_coarser_mesh": [{"start": "one of the search's", "ended": "as the one given"}], "structure": {"cell_ang": [[5.721, -4.045, 0.0], [5.721, 4.045, 0.0], [0.0, 0.0, 24.6]], "atoms_ang": ["Ni 0.000 2.024 6.359", "Al -1.430 0.001 6.172", "Ni 0.000 4.049 8.296", "Al -1.429 2.024 8.261", "Ni 0.000 6.069 10.268", "Al -1.430 4.046 10.301", "Ni 0.000 8.092 12.318", "Al -1.430 6.069 12.318", "Ni 0.000 10.114 14.387", "Al -1.428 8.096 14.338", "Ni 0.000 12.121 16.351", "Al -1.436 10.114 16.376", "Al -1.448 12.115 18.499", "Ni 2.857 2.024 6.357", "Al 1.430 0.001 6.172", "Ni 2.860 4.047 8.297", "Al 1.429 2.024 8.261", "Ni 2.857 6.069 10.274", "Al 1.429 4.046 10.301", "Ni 2.860 8.092 12.318", "Al 1.430 6.069 12.318", "Ni 2.881 10.114 14.372", "Al 1.428 8.096 14.338", "Ni 2.860 12.137 16.347", "Al 1.436 10.114 16.376", "Ni 2.882 14.160 18.294", "Al 1.448 12.115 18.499", "Ni 5.721 2.024 6.355", "Al 4.290 0.002 6.172", "Ni 5.721 4.044 8.296", "Al 4.290 2.024 8.257", "Ni 5.721 6.069 10.275", "Al 4.291 4.047 10.301", "Ni 5.721 8.092 12.318", "Al 4.291 6.069 12.318", "Ni 5.721 10.114 14.340", "Al 4.292 8.087 14.338", "Ni 5.721 12.153 16.351", "Al 4.304 10.114 16.379", "Ni 5.721 14.160 18.295", "Al 4.273 12.159 18.499", "Ni 8.585 2.024 6.357", "Al 7.151 0.002 6.172", "Ni 8.581 4.047 8.297", "Al 7.152 2.024 8.257", "Ni 8.585 6.069 10.274", "Al 7.150 4.047 10.301", "Ni 8.581 8.092 12.318", "Al 7.151 6.069 12.318", "Ni 8.561 10.114 14.372", "Al 7.149 8.087 14.338", "Ni 8.581 12.137 16.347", "Al 7.137 10.114 16.379", "Ni 8.560 14.160 18.294", "Al 7.169 12.159 18.499", "Ru 0.000 14.160 18.386"]}}, "clean_slab_r2SCAN": {"work_function_eV": 4.87, "largest_move_from_the_crystal's_sites_ang": 0.11}, "rigid_opening_with_guests_r2SCAN": {"columns": ["opening_ang", "energy_J_per_m2", "traction_GPa"], "rows": ["0 | 0.0 | -0.18", "0.25 | 0.334 | 22.8", "0.45 | 0.857 | 28.4", "0.5 | 0.999 | 28.6", "0.65 | 1.427 | 27.5", "0.9 | 2.073 | 23.5", "1.4 | 2.971 | 13.5", "2.2 | 3.556 | 3.76", "apart | 3.81 | –"]}, "rigid_opening_clean_r2SCAN": {"columns": ["opening_ang", "energy_J_per_m2", "traction_GPa"], "rows": ["0 | 0.0 | 0.17", "0.25 | 0.322 | 21.9", "0.45 | 0.831 | 27.7", "0.52 | 1.025 | 28.0", "0.65 | 1.386 | 27.3", "0.9 | 2.027 | 23.4", "1.4 | 2.935 | 13.7", "2.2 | 3.5 | 3.41", "apart | 3.744 | –"]}, "run_times": ["r²SCAN relaxation of the crystal, in VASP (2 atoms): 230 s on 16 vCPUs (AMD EPYC).", "a search of cuts and their faces on the learned potential PET-MAD (14 atoms): 77 s on 16 vCPUs (AMD EPYC).", "r²SCAN relaxation of a slab, in VASP (14 atoms): 1,736 s on 16 vCPUs (AMD EPYC).", "r²SCAN trial of moments, in VASP (14 atoms): 523 s on 16 vCPUs (AMD EPYC).", "r²SCAN relaxation of a slab, from a shake, in VASP (14 atoms): 1,610 s on 16 vCPUs (AMD EPYC).", "a search of faces in a wider cell on the learned potential PET-MAD (56 atoms): 253 s on 16 vCPUs (Intel Xeon).", "r²SCAN relaxation of a slab, in VASP, 3 runs (56 atoms): 1,291 to 6,221 s each on 32 vCPUs (AMD EPYC).", "r²SCAN trial of moments, in VASP, 3 runs (56 atoms): 3,467 to 5,514 s each on 32 vCPUs (AMD EPYC, Intel Xeon).", "r²SCAN relaxation of a slab, from a shake, in VASP (56 atoms): 6,139 s on 32 vCPUs (AMD EPYC).", "a search of a guest's sites on the learned potential PET-MAD (56 atoms): 94 s on 16 vCPUs (AMD EPYC).", "r²SCAN single point of the closed cell, in VASP, 3 runs (56 atoms): 1,421 to 3,356 s each on 32 vCPUs (AMD EPYC).", "r²SCAN single point of a slab, in VASP, 4 runs (56 atoms): 3,327 to 11,002 s each on 32 vCPUs (AMD EPYC, Intel Xeon).", "r²SCAN single point of a partly opened cut, in VASP, 14 runs (56 atoms): 1,929 to 10,158 s each on 32 vCPUs (AMD EPYC, Intel Xeon).", "PBEsol relaxation of the crystal, in VASP (2 atoms): 21 s on 16 vCPUs (AMD EPYC).", "PBEsol single point of the closed cell, in VASP, 2 runs (56 atoms): 2,679 to 3,093 s each on 32 vCPUs (AMD EPYC, Intel Xeon).", "PBEsol single point of a slab, in VASP, 4 runs (56 atoms): 1,531 to 2,938 s each on 32 vCPUs (AMD EPYC, Intel Xeon).", "PBEsol single point of a partly opened cut, in VASP, 2 runs (56 atoms): 1,914 to 2,416 s each on 32 vCPUs (AMD EPYC).", "RPBE relaxation of the crystal, in VASP (2 atoms): 35 s on 16 vCPUs (AMD EPYC).", "RPBE single point of the closed cell, in VASP, 2 runs (56 atoms): 1,835 to 2,933 s each on 32 vCPUs (AMD EPYC).", "RPBE single point of a slab, in VASP, 4 runs (56 atoms): 2,106 to 3,144 s each on 32 vCPUs (AMD EPYC).", "RPBE single point of a partly opened cut, in VASP, 2 runs (56 atoms): 2,127 to 2,249 s each on 32 vCPUs (AMD EPYC, Intel Xeon).", "r²SCAN+rVV10 single point of the closed cell, in VASP, 2 runs (56 atoms): 1,613 to 3,012 s each on 32 vCPUs (AMD EPYC, Intel Xeon).", "r²SCAN+rVV10 single point of a slab, in VASP, 4 runs (56 atoms): 2,456 to 5,200 s each on 32 vCPUs (AMD EPYC).", "r²SCAN+rVV10 single point of a partly opened cut, in VASP, 2 runs (56 atoms): 2,231 to 2,301 s each on 32 vCPUs (AMD EPYC, Intel Xeon).", "r²SCAN relaxation of the crystal with its guest, in VASP (56 atoms): 3,385 s on 32 vCPUs (AMD EPYC)."]}